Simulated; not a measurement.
{"material": "P-6m2 WN(10-10) on Pnma Ba₅P₄(010)", "family": "metals on semiconductors and insulators", "design": {"substrate": "Ba5P4", "film": "WN", "fit": 1}, "method": "Our DFT code. r²SCAN+rVV10 with PAW at 480 eV and a dipole correction, on two stoichiometric slabs that meet at one interface, in vacuum. A metal's slab is about 12 Å thick, and another's about 18 to 22 Å, or less in the densest crystals. The learned potential PET-MAD, with D3, thins the strained film, relaxes each slab's far face, and searches the placings of a few stored endings. It moves a magnetic metal, and some other magnets, only as a whole, and those thin as a usual metal does. For up to three pairs of endings, DFT then relaxes up to 6 Å on each side of the interface, with the rest of the film rigid, and the same atoms of each slab alone. The values are those of the pair with the highest work of separation less the cost of its two cuts, which is the potential's less what the bare slabs gain in DFT. Band edges are the unstrained bulk crystals' in HSE06, plus spin–orbit shifts from r²SCAN in VASP where an element is as heavy as Cu (in a magnet, only with Se, Br, Te or I). They are lined up by the atoms' potentials in each slab's middle, and followed to the interface along any field there. Where a metal's carriers enter r²SCAN's own bands, they are read just behind the relaxed atoms. The crystals were relaxed once beforehand in VASP's r²SCAN+rVV10, and PET-MAD ranked their faces.", "check_against_measurements": {"summary": "The barriers were compared with published measurements on 249 pairs, whatever face was measured and with a pair's two barriers related by its measured gap, and were 0.45 eV off for electrons and 0.53 for holes (root mean square), with the largest misses on wide gaps. Their differences between two substrates under one metal beat predicting none, though for electrons only narrowly without the gaps of over 5 eV, but those between two metals on one substrate didn't: they were 0.44 eV off against 0.38, though 70% of those measured at 0.2 eV or more had the right sign. The works were compared with those of 62 pairs, mostly from liquid drops on ceramics or glass and then raised by 28% (the median by which the solid metals' calculated surface energies exceed their liquids' measured surface tensions), and were 0.76 J/m² too high on average, most of all on nitrides, SiC and diamond, and their differences were worse than predicting none (1.04 against 0.54 J/m²). The dipole is unchecked. Where two metals' barriers were calculated to differ by 0.65 eV or more, the measured difference was typically a third of that, so a ranking of metals is the calculation's, and may not hold in real contacts. The 25 electron barriers that were calculated at 0.6 eV or less, with 1.5 eV or more for holes, were 0.5 eV too low on average. About a fifth of the library was added after this comparison: most of its magnets, ordered alloys and semimetals, every crystal of over 24 atoms, and those with Pr, Nd or a noble gas. Eleven electron barriers with those metals, seven of them Cr's, were then 0.77 eV off, or 0.43 without Cr on BN, which was 2.2 eV too low. Three more were stopped unfinished.", "properties": {"electron barrier": {"bar": "missed, with an error in a change of substrate of 0.63 eV, against a bar of 0.40 and 1.31 for predicting no change", "least_change_taken_as_resolved": "0.65 eV"}, "hole barrier": {"bar": "missed, with an error in a change of substrate of 0.80 eV, against a bar of 0.40 and 1.71 for predicting no change", "least_change_taken_as_resolved": "0.8 eV"}}, "failed": {"a barrier's change between two metals on one substrate": "an error of 0.44 eV, against a bar of 0.40 and 0.38 for predicting no change", "work of separation": "an error in a change of 1.04 J/m², against a bar of 0.45 and 0.54 for predicting no change"}}, "known_limit": "Against measurements of liquid metals on crystals with a gap, this method's works of separation did worse than predicting no change. They are those of ideal, clean faces, and can be many times the measured ones, above all on diamond, SiC and nitrides.", "no_result": "The band edges of bulk Ba₅P₄ couldn't be calculated, so no DFT was run on the interface. The electrons did not reach self-consistency.", "run_times": ["structure search with the learned potential PET-MAD and D3 (144 atoms): 169 s on 16 vCPUs (Intel Xeon).", "r²SCAN+rVV10 potentials and edges of a bulk crystal in our DFT code (36 atoms): 35 s on 16 vCPUs (Intel Xeon).", "HSE06 band edges of a bulk crystal in our DFT code (36 atoms): 22 s on 60 vCPUs (AMD EPYC).", "a step, with no result: 1,760 s on 16 vCPUs (AMD EPYC)."]}